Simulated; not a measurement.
{"material": "P2₁/m HfSe₃(001) on R-3m GeSb₂Te₄(0001)", "family": "junctions of semiconductors and insulators", "design": {"substrate": "GeSb2Te4", "film": "HfSe3", "fit": 1}, "method": "One abrupt interface between two stoichiometric slabs in vacuum, at 0 K, with the film strained to the substrate. Indices are on the axes of each space group's standard setting. Each crystal was relaxed beforehand in r²SCAN+rVV10 in VASP. The learned potential PET-MAD ranked its faces and endings, and with D3 chose the arrangement, and but for magnetic metals and some other magnets set the film's thinning and inner displacements and each slab's far face, which DFT holds as they are. r²SCAN+rVV10 in our DFT code (PAW, 480 eV, dipole correction) relaxed up to 6 Å on each side of the interface, and the same atoms of each slab alone, for up to three pairs of endings. The values are those of the pair with the highest work of separation less the cost of its two cuts, which is the potential's less what the bare slabs gain in DFT. Band edges are those of the unstrained bulk crystals in HSE06, plus any spin–orbit shift, lined up by the atoms' potentials in each slab's middle, and followed to the interface along any field there. The spin–orbit shifts of GeSb₂Te₄ are HSE06's own, on that build. They're how far the whole zone's edges move, against the mean potential, when the coupling is turned on. The spin–orbit shifts of HfSe₃ are from r²SCAN in VASP.", "check_against_measurements": {"summary": "The valence offsets were compared with published measurements on 103 pairs, whatever face was measured, and the conduction offsets on 40, many of them derived from measured gaps. They were 0.91 and 0.93 eV off (root mean square). Half of the valence offsets were within 0.38 eV, but 19 missed by over 1 eV, and the worst by 3.9 eV. Sorted afterwards, those with a face that is said to be made neutral by a partly filled plane, or with a warning of a field, did no better than predicting no change, and those with a gap of over 6 eV were about 1.2 eV off. The work and the dipole are unchecked. About a fifth of the library was added after this comparison: most of its magnets, ordered alloys and semimetals, every crystal of over 24 atoms, and those with Pr, Nd or a noble gas.", "properties": {"valence offset": {"bar": "missed, with a mean error in a change of 0.92 eV, against a bar of 0.35 and 1.76 for predicting no change", "least_change_taken_as_resolved": "0.95 eV"}, "conduction offset": {"bar": "missed, with a mean error in a change of 0.70 eV, against a bar of 0.35 and 1.42 for predicting no change", "least_change_taken_as_resolved": "0.95 eV"}}}, "known_limit": "Our DFT code often warns that a k-mesh, which is shifted off Γ, lacks the crystal's symmetry. For 107 bulk crystals with that warning, the HSE06 gaps were within 0.1 eV of VASP's. Its effect on the slabs is untested.", "warnings": ["GeSb₂Te₄ is a small ordered cell, which stands for a crystal whose mixed atoms are usually disordered. Its gap and band edges may differ from a random one's by a few tenths of an eV.", "Nothing tests how far the two crystals would react in time, or whether this interface could be grown. Other faces, endings or oxygen contents can give very different values."], "caution": "Some of these results are doubtful; see the notes after them.", "substrate": {"formula": "GeSb2Te4", "space_group": "R-3m", "lattice_lengths_A": [4.26, 4.26, 41.25], "face": "(0001)", "cells_in_the_ending": 1, "outer_planes_before_relaxing": "Te, Sb at 1.7 Å", "on_the_relaxed_bare_face": "each element's outermost atom lies at a depth of 0.0 Å for Te, 1.7 Å for Sb and 5.4 Å for Ge", "hse06_gap_eV": 0.12, "r2scan_rvv10_gap_without_spin_orbit_coupling_eV": 0.31, "spin_orbit_coupling_included": true, "bare_ionisation_energy_eV": 4.57, "bare_electron_affinity_eV": 4.44}, "film": {"formula": "HfSe3", "space_group": "P2_1/m", "lattice_lengths_A": [5.377, 3.723, 9.495], "face": "(001)", "cells_in_the_ending": 1, "outer_planes_before_relaxing": "Se₂, Hf at 1.6 Å, Se at 2.6 Å", "on_the_relaxed_bare_face": "each element's outermost atom lies at a depth of 0.0 Å for Se and 1.6 Å for Hf", "note": "The lattice lengths are the unstrained crystal's, and the bare levels the strained film's.", "hse06_gap_eV": 0.81, "r2scan_rvv10_gap_without_spin_orbit_coupling_eV": 0.45, "spin_orbit_coupling_included": true, "bare_ionisation_energy_eV": 5.57, "bare_electron_affinity_eV": 4.77}, "fit": "4 cells of HfSe₃(001) on 5 of GeSb₂Te₄(0001), with [010] along [10-10], in 78.6 Å² and 166 atoms; the film is strained by −0.9% and −1.0% in the plane and +1.2% along its normal", "values": {"valence_offset_eV": -0.73, "conduction_offset_eV": -0.05, "work_of_separation_J_per_m2": 0.31, "shortest_distance_across_A": 3.79, "interface_dipole_eV": 0.28, "alignment": "between types I and II, as the two conduction edges are nearly level"}, "standard_errors": {"valence_offset_eV": 0.2, "conduction_offset_eV": 0.2, "interface_dipole_eV": 0.2}, "definitions": {"valence_offset_eV": "The film's valence edge less the substrate's.", "conduction_offset_eV": "The film's conduction edge less the substrate's.", "work_of_separation_J_per_m2": "The energy to part the interface into two relaxed slabs, with the film still strained.", "shortest_distance_across_A": "The shortest distance between an atom of the substrate and one of the film.", "interface_dipole_eV": "How far joining raises the film's levels against the substrate's, from where a common vacuum level puts them.", "standard_errors": "Rough allowances for tied endings, a field in a slab, charge in r²SCAN's bands or a semimetal's gap on the k-mesh. They aren't statistical, and leave out the method's own error."}, "search": ["the learned potential PET-MAD, with D3's dispersion, relaxed 32 placings, and has a work of separation of 0.32 J/m² for this one", "GeSb₂Te₄ ends, before relaxing and in one cell of its face, in Te, Sb at 1.7 Å", "HfSe₃ ends, before relaxing and in one cell of its face, in Se₂, Hf at 1.6 Å, Se at 2.6 Å"], "other_endings": [], "bonding": "shortest distance across 3.79 Å (Se–Te, the film's atom first); contacts within 1.17 times their covalent radii and 0.7 Å of both atoms' shortest: none", "structure": {"cell_A": [[0.0, 7.378, 0.0], [-10.65, -3.689, 0.0], [0.0, 0.0, 67.2]], "symbols": "Te Sb Te Ge Te Sb Te Te Sb Te Ge Te Sb Te Te Sb Te Ge Te Sb Te Te Sb Te Ge Te Sb Te Te Sb Te Ge Te Sb Te Te Sb Te Ge Te Sb Te Te Sb Te Ge Te Sb Te Te Sb Te Ge Te Sb Te Te Sb Te Ge Te Sb Te Te Sb Te Ge Te Sb Te Se Se Hf Se Se Hf Se Se Se Se Hf Se Se Hf Se Se Se Se Hf Se Se Hf Se Se Se Se Hf Se Se Hf Se Se Se Se Hf Se Se Hf Se Se Se Se Hf Se Se Hf Se Se Se Se Hf Se Se Hf Se Se Se Se Hf Se Se Hf Se Se Se Se Hf Se Se Hf Se Se Se Se Hf Se Se Hf Se Se Se Se Hf Se Se Hf Se Se Se Se Hf Se Se Hf Se Se", "substrate_atoms": 70, "positions_from_the_learned_potential_A": [[-8.52, 2.46, 7.08], [-6.38, 1.23, 8.78], [-8.52, 0.0, 10.79], [-8.52, 2.46, 12.45], [-6.39, 1.23, 14.13], [-6.39, 3.69, 16.14], [-8.52, 2.46, 17.84], [-6.39, 1.23, 20.8], [-8.52, 0.0, 22.5], [-8.52, 2.46, 24.51], [-6.39, 1.23, 26.2], [-6.39, 3.69, 27.84], [-8.52, 2.47, 29.87], [-6.38, 1.24, 31.55], [-4.26, 2.46, 7.08], [-2.12, 1.23, 8.78], [-4.26, 0.0, 10.79], [-4.26, 2.46, 12.45], [-2.13, 1.23, 14.13], [-2.13, 3.69, 16.14], [-4.26, 2.46, 17.84], [-2.13, 1.23, 20.8], [-4.26, 0.0, 22.5], [-4.26, 2.46, 24.51], [-2.13, 1.23, 26.2], [-2.13, 3.69, 27.83], [-4.26, 2.47, 29.85], [-2.13, 1.23, 31.53], [-6.39, -1.23, 7.08], [-4.25, 4.92, 8.78], [-6.39, 3.69, 10.79], [-6.39, -1.23, 12.45], [-4.26, 4.92, 14.13], [-4.26, -0.0, 16.14], [-6.39, -1.23, 17.84], [-4.26, 4.92, 20.8], [-6.39, 3.69, 22.5], [-6.39, -1.23, 24.51], [-4.26, 4.92, 26.2], [-4.26, -0.0, 27.83], [-6.39, -1.22, 29.85], [-4.27, 4.92, 31.53], [-10.65, -1.23, 7.08], [-8.51, -2.46, 8.78], [-10.65, -3.69, 10.79], [-10.65, -1.23, 12.45], [-8.52, -2.46, 14.13], [-8.52, -0.0, 16.14], [-10.65, -1.23, 17.84], [-8.52, -2.46, 20.8], [-10.65, -3.69, 22.5], [-10.65, -1.23, 24.51], [-8.52, -2.46, 26.2], [-8.52, 0.0, 27.84], [-0.0, 2.47, 29.85], [-8.52, -2.45, 31.54], [-2.13, 6.15, 7.08], [-10.64, 1.23, 8.78], [-2.13, 3.69, 10.79], [-2.13, 6.15, 12.45], [-0.0, 4.92, 14.13], [-0.0, 7.38, 16.14], [-2.13, 6.15, 17.84], [-0.0, 4.92, 20.8], [-2.13, 3.69, 22.5], [-2.13, 6.15, 24.51], [-0.0, 4.92, 26.2], [-10.65, -3.69, 27.84], [-2.13, 6.15, 29.85], [-0.02, 4.92, 31.56], [-4.08, 1.24, 60.12], [-7.04, 1.22, 60.12], [-8.22, -0.61, 58.5], [-5.56, -0.62, 57.5], [-8.22, 1.23, 56.51], [-5.56, 1.23, 55.53], [-6.74, -0.71, 53.89], [-4.39, -0.52, 53.88], [-8.18, 1.15, 50.6], [-5.82, 1.32, 50.6], [-6.99, -0.62, 48.96], [-4.34, -0.62, 47.98], [-7.0, 1.23, 46.98], [-4.34, 1.23, 46.0], [-5.52, -0.71, 44.36], [-8.49, -0.52, 44.35], [-6.96, 1.15, 41.07], [-4.6, 1.32, 41.07], [-5.78, -0.62, 39.43], [-8.44, -0.61, 38.44], [-5.77, 1.23, 37.45], [-8.44, 1.23, 36.47], [-4.3, -0.59, 34.84], [-7.25, -0.62, 34.85], [-9.4, -2.45, 60.12], [-1.72, 1.22, 60.12], [-2.9, -0.61, 58.5], [-0.23, 6.76, 57.5], [-2.9, 1.23, 56.51], [-0.23, 1.23, 55.53], [-1.41, 6.66, 53.89], [-9.71, 3.17, 53.88], [-2.85, 1.15, 50.6], [-0.5, 1.32, 50.6], [-1.67, 6.76, 48.96], [-9.66, 3.07, 47.98], [-1.67, 1.23, 46.98], [-9.67, -2.46, 46.0], [-0.19, 6.66, 44.36], [-3.17, -0.52, 44.35], [-1.63, 1.15, 41.07], [-9.93, -2.37, 41.07], [-0.45, 6.76, 39.43], [-3.11, -0.61, 38.45], [-0.45, 1.23, 37.45], [-3.11, 1.23, 36.47], [-9.63, 3.09, 34.84], [-1.93, -0.63, 34.85], [-4.08, 4.93, 60.12], [-7.04, 4.91, 60.12], [-8.22, 3.07, 58.5], [-5.56, 3.07, 57.5], [-8.22, -2.46, 56.51], [-5.56, 4.92, 55.53], [-6.74, 2.97, 53.89], [-4.39, 3.17, 53.88], [-8.18, -2.54, 50.6], [-5.82, 5.01, 50.6], [-6.99, 3.07, 48.96], [-4.34, 3.07, 47.98], [-7.0, 4.92, 46.98], [-4.34, 4.92, 46.0], [-5.52, 2.97, 44.36], [-8.49, 3.17, 44.35], [-6.96, 4.84, 41.07], [-4.6, 5.01, 41.07], [-5.78, 3.07, 39.43], [-8.44, 3.07, 38.44], [-5.78, 4.92, 37.45], [-8.44, -2.46, 36.47], [-4.3, 3.07, 34.85], [-7.26, 3.07, 34.85], [-9.4, 1.24, 60.12], [-1.72, 4.91, 60.12], [-2.9, 3.07, 58.5], [-0.23, 3.07, 57.5], [-2.9, 4.92, 56.51], [-0.23, 4.92, 55.53], [-1.41, 2.97, 53.89], [-9.71, -0.52, 53.88], [-2.85, 4.84, 50.6], [-0.5, 5.01, 50.6], [-1.67, 3.07, 48.96], [-9.66, -0.62, 47.98], [-1.67, 4.92, 46.98], [-9.67, 1.23, 46.0], [-0.19, 2.97, 44.36], [-3.17, 3.17, 44.35], [-1.63, 4.84, 41.07], [-9.93, 1.32, 41.07], [-0.45, 3.07, 39.43], [-3.11, 3.08, 38.44], [-0.45, 4.92, 37.45], [-3.12, 4.92, 36.47], [-9.62, -0.6, 34.84], [-1.93, 3.08, 34.85]], "relaxed_positions_A": [[-8.52, 2.46, 7.08], [-6.38, 1.23, 8.78], [-8.52, 0.0, 10.79], [-8.52, 2.46, 12.45], [-6.39, 1.23, 14.13], [-6.39, 3.69, 16.14], [-8.52, 2.46, 17.84], [-6.39, 1.23, 20.8], [-8.52, 0.0, 22.5], [-8.52, 2.46, 24.51], [-6.39, 1.23, 26.2], [-6.4, 3.7, 27.86], [-8.52, 2.47, 29.89], [-6.38, 1.24, 31.57], [-4.26, 2.46, 7.08], [-2.12, 1.23, 8.78], [-4.26, 0.0, 10.79], [-4.26, 2.46, 12.45], [-2.13, 1.23, 14.13], [-2.13, 3.69, 16.14], [-4.26, 2.46, 17.84], [-2.13, 1.23, 20.8], [-4.26, 0.0, 22.5], [-4.26, 2.46, 24.51], [-2.13, 1.23, 26.2], [-2.13, 3.69, 27.86], [-4.26, 2.47, 29.86], [-2.14, 1.24, 31.55], [-6.39, -1.23, 7.08], [-4.25, 4.92, 8.78], [-6.39, 3.69, 10.79], [-6.39, -1.23, 12.45], [-4.26, 4.92, 14.13], [-4.26, 0.0, 16.14], [-6.39, -1.23, 17.84], [-4.26, 4.92, 20.8], [-6.39, 3.69, 22.5], [-6.39, -1.23, 24.51], [-4.26, 4.92, 26.2], [-4.26, 0.0, 27.86], [-6.39, -1.22, 29.87], [-4.26, 4.93, 31.55], [-10.65, -1.23, 7.08], [-8.51, -2.46, 8.78], [-10.65, -3.69, 10.79], [-10.65, -1.23, 12.45], [-8.52, -2.46, 14.13], [-8.52, 0.0, 16.14], [-10.65, -1.23, 17.84], [-8.52, -2.46, 20.8], [-10.65, -3.69, 22.5], [-10.65, -1.23, 24.51], [-8.52, -2.46, 26.2], [-8.52, 0.01, 27.86], [-0.0, 2.47, 29.87], [-8.52, -2.44, 31.55], [-2.13, 6.15, 7.08], [-10.64, 1.23, 8.78], [-2.13, 3.69, 10.79], [-2.13, 6.15, 12.45], [0.0, 4.92, 14.13], [0.0, 7.38, 16.14], [-2.13, 6.15, 17.84], [0.0, 4.92, 20.8], [-2.13, 3.69, 22.5], [-2.13, 6.15, 24.51], [0.0, 4.92, 26.2], [-10.65, -3.68, 27.86], [-2.13, 6.16, 29.87], [-0.02, 4.93, 31.58], [-4.08, 1.25, 60.13], [-7.04, 1.22, 60.13], [-8.22, -0.61, 58.51], [-5.56, -0.61, 57.51], [-8.22, 1.23, 56.53], [-5.56, 1.23, 55.54], [-6.74, -0.71, 53.9], [-4.39, -0.52, 53.89], [-8.18, 1.16, 50.61], [-5.82, 1.32, 50.61], [-6.99, -0.61, 48.97], [-4.34, -0.61, 47.99], [-7.0, 1.24, 46.99], [-4.34, 1.23, 46.01], [-5.52, -0.71, 44.37], [-8.49, -0.52, 44.36], [-6.96, 1.16, 41.08], [-4.6, 1.32, 41.08], [-5.78, -0.61, 39.44], [-8.44, -0.61, 38.46], [-5.78, 1.23, 37.46], [-8.44, 1.23, 36.48], [-4.3, -0.59, 34.86], [-7.25, -0.62, 34.86], [-9.4, -2.44, 60.13], [-1.72, 1.22, 60.13], [-2.9, -0.61, 58.51], [-0.23, 6.76, 57.51], [-2.9, 1.23, 56.53], [-0.23, 1.23, 55.54], [-1.41, 6.67, 53.9], [-9.71, 3.17, 53.89], [-2.85, 1.16, 50.61], [-0.5, 1.32, 50.61], [-1.67, 6.77, 48.97], [-9.66, 3.07, 47.99], [-1.67, 1.24, 46.99], [-9.67, -2.46, 46.01], [-0.19, 6.67, 44.37], [-3.17, -0.52, 44.36], [-1.63, 1.16, 41.08], [-9.93, -2.37, 41.08], [-0.45, 6.77, 39.44], [-3.11, -0.61, 38.46], [-0.45, 1.23, 37.47], [-3.11, 1.23, 36.48], [-9.62, 3.09, 34.86], [-1.93, -0.63, 34.86], [-4.08, 4.94, 60.13], [-7.04, 4.91, 60.13], [-8.22, 3.08, 58.51], [-5.56, 3.08, 57.51], [-8.22, -2.45, 56.53], [-5.56, 4.92, 55.54], [-6.74, 2.98, 53.9], [-4.39, 3.17, 53.89], [-8.18, -2.53, 50.61], [-5.82, 5.01, 50.61], [-6.99, 3.08, 48.97], [-4.34, 3.07, 47.99], [-7.0, 4.93, 46.99], [-4.34, 4.92, 46.01], [-5.52, 2.98, 44.37], [-8.49, 3.17, 44.36], [-6.96, 4.85, 41.08], [-4.6, 5.01, 41.08], [-5.78, 3.08, 39.44], [-8.44, 3.08, 38.46], [-5.78, 4.92, 37.47], [-8.44, -2.45, 36.48], [-4.3, 3.07, 34.86], [-7.25, 3.08, 34.86], [-9.4, 1.25, 60.13], [-1.72, 4.91, 60.13], [-2.9, 3.08, 58.51], [-0.23, 3.08, 57.51], [-2.9, 4.92, 56.53], [-0.23, 4.92, 55.54], [-1.41, 2.98, 53.9], [-9.71, -0.52, 53.89], [-2.85, 4.85, 50.61], [-0.5, 5.01, 50.61], [-1.67, 3.08, 48.97], [-9.66, -0.61, 47.99], [-1.67, 4.93, 46.99], [-9.67, 1.23, 46.01], [-0.19, 2.98, 44.37], [-3.17, 3.17, 44.36], [-1.63, 4.85, 41.08], [-9.93, 1.32, 41.08], [-0.45, 3.08, 39.44], [-3.11, 3.08, 38.46], [-0.45, 4.92, 37.46], [-3.12, 4.92, 36.48], [-9.62, -0.61, 34.86], [-1.93, 3.09, 34.86]], "largest_force_eV_per_A": 0.011}, "notes_on_the_results": {"warnings": ["Spin–orbit coupling may close or invert GeSb₂Te₄'s gap, so its edges may be out by a few tenths of an eV.", "In r²SCAN's narrower gaps the two crystals' bands overlap, so charge that passes between them may make the offsets too small.", "The comparison with measurements had no search of the whole zone, and took every spin–orbit shift from r²SCAN, so it doesn't test how the edges of GeSb₂Te₄ are found here."]}, "run_times": ["structure search with the learned potential PET-MAD and D3 (166 atoms): 181 s on 16 vCPUs (Intel Xeon).", "r²SCAN+rVV10 potentials and edges of a bulk crystal in our DFT code, 2 runs (7 to 8 atoms): 6 to 18 s each on 16 vCPUs (AMD EPYC, Intel Xeon).", "HSE06 band edges of a bulk crystal in our DFT code, 2 runs (7 to 8 atoms): 15 to 31 s each on 16 vCPUs (AMD EPYC).", "r²SCAN+rVV10 relaxation of a slab in our DFT code, 3 runs (70 to 166 atoms): 39 to 575 s each on 16 vCPUs (AMD EPYC, Intel Xeon).", "r²SCAN+rVV10 single point of a slab in our DFT code, 3 runs (70 to 166 atoms): 30 to 489 s each on 16 vCPUs (AMD EPYC, Intel Xeon).", "HSE06 band edges of GeSb₂Te₄, at listed points and over the zone, in our DFT code (7 atoms): 35 s on 16 vCPUs (Intel Xeon).", "HSE06 band edges of GeSb₂Te₄ over the zone, without and with spin–orbit coupling, each started from r²SCAN, in our DFT code (7 atoms): 131 s on 16 vCPUs (Intel Xeon).", "HSE06 band edges of HfSe₃, at listed points and over the zone, in our DFT code (8 atoms): 24 s on 16 vCPUs (AMD EPYC)."]}